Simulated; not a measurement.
{"formula": "Y4SnBi2", "space_group": "I-42d", "property": "magnetic ground state among collinear orders", "method": {"name": "r²SCAN+rVV10", "program": "dft", "known_error": "On metals with no moment on V to Ni or in an f shell in our tests, it told rightly whether a magnet has a net moment or is an antiferromagnet in 4 of 7, gave moments to 7 of 18 that have no magnetic order, and made weak magnets' moments several times too large. Its competing phases and elements may have used any of our builds. Put on one zero, their energies agreed within 0.13 meV per atom in nine of ten, but about one magnetic run in fifty ended in another state."}, "notes": ["The moments are spins alone, and a site's is that within a sphere whose radius is about 0.4 of its atom's shortest bond.", "The values with spin–orbit coupling rest on a further run, with no atom moved and the spins started along c. All the others leave it out.", "The polarisation is averaged over about 0.1 eV.", "r²SCAN+rVV10 can give a metal moments that are too large, or that the real one lacks, and can choose the wrong order."], "caution": "Some of these results are doubtful; see the notes after them.", "structure": {"cell": {"a": 9.288, "c": 9.4}, "sites": [["Y", "16e", 0.0718, 0.1814, 0.2982], ["Sn", "4a", 0, 0, 0], ["Bi", "8d", 0.38, 0.25, 0.125]], "relaxed_in": "r²SCAN+rVV10", "starting_structure": "a guess, made by putting other elements into another crystal's structure, and relaxing or resizing it with learned potentials"}, "values": {"magnetic_order": "ferromagnetic", "kind_of_order_is_decided_in_this_method": true, "net_moment_μB_per_formula_unit": 2.0, "magnetisation_T": 0.11, "site_moments_μB": {"Y": 0.25, "Sn": -0.07, "Bi": -0.05}, "spin_polarisation_at_fermi_level_percent": 96, "whole_band_gap_of_the_insulating_spin_eV": 0.25, "with_spin_orbit": {"sizes_of_spin_moments_μB": {"Y": 0.25}, "net_spin_moment_μB_per_formula_unit": 2.05}, "without_it_on_the_same_k_points": {"sizes_of_spin_moments_μB": {"Y": 0.25}, "net_spin_moment_μB_per_formula_unit": 1.99}, "list_of_orders": [{"order": "parallel spins", "energy_meV_per_magnetic_atom": 0}, {"order": "no moments", "energy_meV_per_magnetic_atom": 32}]}, "ground_state": {"method": "r²SCAN+rVV10", "program": "dft", "energy_above_hull_meV_per_atom": 48}, "notes_on_the_results": {"notes": ["By their coarse meshes of k-points, the list's energies can be several meV off.", "This is the lowest state found from seven collinear starts. The list's distances and energies, per Y, are from rougher runs with fewer k-points, on the structure relaxed from parallel spins. With the two compared states relaxed and with the full k-points, the best other state lies 30 meV per Y higher.", "It is a half-metal, with its gap in the minority spin."]}}